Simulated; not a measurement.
{"series": "Adsorption of the hydrides of Si, P, S and Cl on fluorinated β-Ga₂O₃(010), with 2.9 terminal F and 8.7 bridging F per nm²", "what_changes": "the element", "about": "These values are gathered from the members' own records, and the series may have further members that aren't given here. A pair of members is compared in the methods that have both. The methods disagree on it if two put it in opposite orders, each by more than any stated margin, and it's otherwise too close to tell if one is within that margin. Signs are counted likewise. A percentage is null where the mean size is within the margin. Agreement between methods doesn't show that they're right.", "quantities": [{"quantity": "adsorption energy, in eV", "methods_and_checks": ["Plane-wave PAW DFT, with one adsorbate in a periodic slab's cell. A learned potential proposed the poses, r²SCAN+rVV10 relaxed the best, and the other functionals took its lowest structure, which they relaxed again on metals and left as it was elsewhere, so another form may be lower in them. Each value is for the lowest structure found in which the adsorbate stays whole, counted from the clean slab and the free adsorbate, and is negative for binding. A member that reacted in every start, or in effect in its lowest structure, is missing. Reactions weren't searched for and no barrier was calculated, so a member with no remark on a lower product may be only metastable too. Members can also differ in their cell, as each one's coverage shows, and unlike surfaces in their slab's thickness and in how fully they're ended."], "members": [{"member": "SiH4", "note": "0.7 per nm²; H bonded to the surface's Ga at 1.82 Å; counted from a metastable form of the clean slab; its class is unchecked against measurements", "r²SCAN+rVV10": -0.64, "rev-vdW-DF2": -0.53, "RPBE-D3": -0.43, "HSE06-D3": -0.62, "ωB97M-V": -0.59}, {"member": "PH3", "note": "0.7 per nm²; P bonded to the surface's Ga at 2.36 Å, with 1 Ga–F bond of the slab opened; counted from a metastable form of the clean slab; its class is unchecked against measurements", "r²SCAN+rVV10": -1.47, "rev-vdW-DF2": -1.3, "RPBE-D3": -1.17, "HSE06-D3": -1.5, "ωB97M-V": -1.36}, {"member": "H2S", "note": "0.7 per nm²; S bonded to the surface's Ga at 2.38 Å, hydrogen-bonded; counted from a metastable form of the clean slab; its class is unchecked against measurements", "r²SCAN+rVV10": -1.27, "rev-vdW-DF2": -1.13, "RPBE-D3": -0.96, "HSE06-D3": -1.25, "ωB97M-V": -1.12}, {"member": "HCl", "note": "0.7 per nm²; Cl bonded to the surface's Ga at 2.32 Å, hydrogen-bonded, with 1 Cl–H bond much stretched; counted from a metastable form of the clean slab; its class is unchecked against measurements; its own record has a doubt", "r²SCAN+rVV10": -1.05, "rev-vdW-DF2": -0.88, "RPBE-D3": -0.67, "HSE06-D3": -0.96, "ωB97M-V": -0.87}], "agreement": {"margin": 0.05, "all methods": {"on_each_member's_sign": {"agree": 4, "disagree": 0}, "on_each_pair's_order": {"agree": 6, "disagree": 0}}, "rev-vdW-DF2 against r²SCAN+rVV10": {"on_each_member's_sign": {"agree": 4, "disagree": 0}, "on_each_pair's_order": {"agree": 6, "disagree": 0}, "mean_difference": 0.148, "mean_absolute_difference_as_percent_of_the_mean_size": 13.3, "mean_absolute_difference_in_changes_between_members_as_percent_of_their_mean_size": 7.7}, "RPBE-D3 against r²SCAN+rVV10": {"on_each_member's_sign": {"agree": 4, "disagree": 0}, "on_each_pair's_order": {"agree": 6, "disagree": 0}, "mean_difference": 0.3, "mean_absolute_difference_as_percent_of_the_mean_size": 27.1, "mean_absolute_difference_in_changes_between_members_as_percent_of_their_mean_size": 19.2}, "HSE06-D3 against r²SCAN+rVV10": {"on_each_member's_sign": {"agree": 4, "disagree": 0}, "on_each_pair's_order": {"agree": 6, "disagree": 0}, "mean_difference": 0.025, "mean_absolute_difference_as_percent_of_the_mean_size": 3.6, "mean_absolute_difference_in_changes_between_members_as_percent_of_their_mean_size": 13.3}, "ωB97M-V against r²SCAN+rVV10": {"on_each_member's_sign": {"agree": 4, "disagree": 0}, "on_each_pair's_order": {"agree": 6, "disagree": 0}, "mean_difference": 0.122, "mean_absolute_difference_as_percent_of_the_mean_size": 11.1, "mean_absolute_difference_in_changes_between_members_as_percent_of_their_mean_size": 15.9}}}]}